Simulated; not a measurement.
{"formula": "CsInP", "space_group": "C2/m", "property": "band gap", "method": {"name": "HSE06, without phonons or spin–orbit coupling, but for the values that name the coupling", "program": "dft", "known_error": "In our tests on 150 semiconductors to which it gave 1 to 4 eV, HSE06 missed the measured gap by 0.3 eV on average, and was up to about 1 eV too narrow in ionic ones."}, "notes": ["HSE06's band edges were sought on its k-mesh, at points where the ground state's bands lie at or near their edges, and where its own levels pointed to a narrower gap. So a place that symmetry doesn't fix is usually taken from those bands, and is only rough.", "Coordinates of k are in the reciprocal axes of the conventional cell."], "structure": {"cell": {"a": 11.31, "b": 4.27, "c": 8.246, "beta": 99.77}, "sites": [["Cs", "4i", 0.1177, 0, 0.3424], ["In", "4i", 0.377, 0, 0.0427], ["P", "4i", 0.1857, 0, 0.8029]], "relaxed_in": "r²SCAN+rVV10", "starting_structure": "a guess, made by putting other elements into another crystal's structure, and relaxing or resizing it with learned potentials"}, "values": {"band_gap_eV": 1.14, "gap_type": "indirect", "valence_top_at": "zone-boundary point k = (1, 0, −0.5)", "conduction_bottom_at": "near k = (0.16, 0, −0.29)", "least_direct_gap_eV": 1.73, "least_direct_gap_at": "near k = (0.7, 0, −0.14)", "band_gap_with_spin_orbit_eV": 1.14}, "ground_state": {"method": "r²SCAN+rVV10", "program": "dft", "energy_above_hull_meV_per_atom": 0, "band_gap_eV": 0.87, "magnetic_order": "none"}, "notes_on_the_results": {"notes": ["Spin–orbit coupling doesn't change the gap in r²SCAN on this structure, and so is taken not to change HSE06's."]}, "run_times": {"this_property": ["HSE06 single point with band energies (6 atoms, 100 k-points, bands at 5 k-points): 16 s on 16 vCPUs (AMD EPYC).", "r²SCAN single point, 2 runs (6 atoms): 6 s (48 k-points) and 8 s (200 k-points) on 4 vCPUs (AMD EPYC).", "r²SCAN single point with band energies (6 atoms, 120 k-points, bands at 184 k-points): 11 s on 16 vCPUs (Intel Xeon).", "r²SCAN single point with band energies, 2 runs (6 atoms, 120 k-points): 8 s (bands at 22 k-points) and 10 s (bands at 63 k-points) on 4 vCPUs.", "r²SCAN+SOC single point with band energies (6 atoms, 100 k-points, with a search for the band edges over many further k-points): 10 s on 16 vCPUs (AMD EPYC).", "Together these used 12 vCPU-minutes.", "Of these, the runs added for a study of the band edges with spin–orbit coupling (methods run: r²SCAN, r²SCAN+SOC) used 7.7 vCPU-minutes.", "A calculation may also rest on runs that weren't added for it."]}}